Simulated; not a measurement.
{"subject": "a clean grain boundary", "material": "TiSi2 (C54)", "boundary": "(112) twin boundary", "method": "Plane-wave PAW DFT in our DFT code, at 0 K, without vibrations or spin–orbit coupling. The cell is a periodic bicrystal of 120 atoms, with two equivalent boundaries about 15 Å apart. r²SCAN relaxed its atoms (to 0.01 eV/Å, from a shaken start in place of the program's test for saddles) and its third vector, with the other two held at r²SCAN's bulk lattice. The boundary's energy is the bicrystal's excess over the perfect crystal, on the same k-points in the plane. The work of separation is the energy to part one boundary into two faces in the same repeat, so it has no plastic work and no larger reconstruction. The faces are as the cut leaves them, and may keep part of the boundary. They may also be rough, or rebuild within that repeat as they relax. r²SCAN relaxed the faces on a coarser mesh, and their energy is on the bicrystal's. The values in PBEsol and RPBE are single points on r²SCAN's structures, scaled evenly to each method's own bulk volume. The bicrystal's mesh has 60 k-points, a Gaussian smearing of 0.15 eV is extrapolated to none, and the smooth cutoff's middle is 450 eV in r²SCAN, 450 eV in PBEsol and 450 eV in RPBE. The search for lower electronic states was on for these energies.", "search": "Potentials only proposed the structures. 1,133 trials, many with annealing, varied the grains' slide and the boundary's number of atoms, in repeats of up to 2 coincidence cells, at the crystal's own composition. Most ran on the learned potential NEP89, and the learned potential PET-MAD ranked the best. The first two searches, which were independent, ended on the same energy. r²SCAN relaxed 4 candidates, and this is the lowest that ended soundly, or the simplest within 0.003 J/m² plus 0.7% of it. The cut is the weaker in r²SCAN of the two weakest that the potential found in 744 trials, in the boundary's own repeat and a larger one. It tried flat and wavy cuts, and others from annealing which side each atom goes to, on a fitted count of broken bonds.", "lab_check": "Our energies of conducting compounds' boundaries have no lab check, as we found no usable measurement.", "our_tests": "These are of samples from all our crystals. Of 62 boundaries searched again, about three times as long and from other seeds, 4 fell by 3 to 5% in energy and no other by over 1%. In 30, grains 1.7 times as thick changed the energy by 1.3% on average (at most 6.5%), and the excess volume by 0.03 Å (10% of its mean). Relaxing 13 again, with no symmetry and the program's own tolerances and test for saddles, left 12 within 0.5%, while one grain of the other transformed. On six, VASP's r²SCAN was within 3% of our DFT code's in the work of separation, and in the energy within 4%, or 0.003 J/m² for a twin of 0.02.", "doubts": ["Its work of separation is an upper bound, as a larger repeat or a further search may find a weaker cut."], "geometry": {"relation": "The upper grain is the lower one turned by 180° about the boundary's normal.", "disorientation_deg": 92, "lower_grain's_directions": {"x": "[1-10]"}, "r²SCAN_lattice_constants_A": [4.779, 8.228, 8.521], "space_group": "Fddd", "in_series": ["twins by 180° about the boundary's normal"]}, "boundary_energy_J_m2": {"r²SCAN": 1.126, "PBEsol": 1.196, "RPBE": 1.039}, "work_of_separation_J_m2": {"r²SCAN": 2.8, "PBEsol": 3.27, "RPBE": 2.41}, "agreement": "The methods agree on the sign of the boundary's energy, and span 14% of r²SCAN's value. The methods agree on the sign of the work of separation, and span 31% of r²SCAN's value.", "r²SCAN_plain_faces": {"about": "r²SCAN relaxed the perfect crystal's slab, 14 Å thick or more and in its smallest repeat, at the flat cut on this plane that the potential found weakest. Where the grains' planes differ, it's the mean of their two slabs. The work to those faces is the work of that cleaving less the boundary's energy.", "work_of_cleaving_the_perfect_crystal_J_m2": 4.21, "work_of_separation_to_those_faces_J_m2": 3.08}, "r²SCAN_form": {"about": "A bond joins unlike atoms within 3.47 Å, so any between like atoms go uncounted. An atom is disturbed if its nearest shells, of twelve or more atoms, lie, as a root mean square, over a tenth of the shortest bond from their places in either grain. A hole's radius is the distance from its middle to the nearest nucleus. Counts are for one boundary.", "excess_volume_A3_per_A2": 0.14, "repeat_in_coincidence_cells": 1, "repeat's_area_A2": 56.5, "the_boundary's_plane_is": "no mirror or glide plane", "disturbed_atoms_per_nm2": 35.4, "net_bonds_missing_per_nm2": 5.3, "bonds_cut_in_separation_per_nm2": 26.6, "shortest_distances_A": {"bicrystal": {"Si–Si": 2.33, "Si–Ti": 2.49, "Ti–Ti": 2.97}, "bulk": {"Si–Si": 2.52, "Si–Ti": 2.55, "Ti–Ti": 3.19}}, "roomiest_hole's_radius_A": {"bicrystal": 2.14, "bulk": 1.74}}, "r²SCAN_sites": {"about": "The 12 most disturbed of the boundary's unlike sites, and then the bulk's.", "columns": ["element", "height_over_the_boundary_A", "in_each_repeat", "bonds", "shortest_bond_A", "mean_bond_A", "voronoi_volume_A3", "bader_charge_e"], "rows": [["Ti", -0.52, 1, 9, 2.58, 2.72, 15.6, 1.25], ["Ti", -0.48, 1, 11, 2.58, 2.72, 14.7, 1.28], ["Si", -0.28, 1, 4, 2.54, 2.7, 13.6, -0.61], ["Ti", 0.96, 1, 10, 2.54, 2.72, 15.1, 1.26], ["Si", -0.26, 1, 5, 2.5, 2.69, 13.9, -0.71], ["Si", 0.62, 1, 4, 2.55, 2.68, 13.8, -0.5], ["Ti", 1.07, 1, 8, 2.5, 2.62, 15.0, 1.22], ["Si", -0.95, 1, 6, 2.58, 2.7, 14.8, -0.9], ["Si", 1.62, 1, 5, 2.59, 2.69, 13.6, -0.58], ["Si", 0.66, 1, 5, 2.54, 2.69, 13.9, -0.69], ["Si", -1.68, 1, 5, 2.58, 2.71, 14.3, -0.67], ["Si", 2.1, 1, 5, 2.55, 2.67, 14.2, -0.7], ["Ti", "bulk", null, 10, 2.55, 2.67, 14.0, 1.25], ["Si", "bulk", null, 5, 2.55, 2.67, 13.9, -0.62]]}, "r²SCAN_other_forms": [{"repeat_in_coincidence_cells": 1, "boundary_energy_J_m2": 1.185, "excess_volume_A3_per_A2": 0.15}, {"repeat_in_coincidence_cells": 2, "boundary_energy_J_m2": 1.258, "excess_volume_A3_per_A2": 0.13}], "r²SCAN_structure": {"about": "The relaxed bicrystal, in Cartesian Å. One boundary lies at z = 14.97, and the other at about 0.", "cell": [[4.758, 0.0, 0.0], [0.043, 11.871, 0.0], [0.0, 0.0, 29.945]], "atoms": ["Si 3.01 7.05 0.62", "Si 4.17 4.18 0.66", "Ti 1.04 10.65 0.96", "Ti 4.51 1.69 1.07", "Si 1.90 5.07 1.49", "Si 0.98 8.06 1.62", "Si 2.04 2.63 1.98", "Si 3.35 11.51 2.10", "Ti 3.30 8.98 2.43", "Ti 4.37 6.06 2.54", "Si 0.97 0.57 2.97", "Si 4.49 3.56 3.05", "Si 0.91 10.01 3.48", "Si 2.05 7.03 3.59", "Ti 3.28 1.54 3.98", "Ti 2.07 4.52 3.99", "Si 4.50 7.99 4.48", "Si 3.36 10.91 4.52", "Si 0.88 2.52 5.01", "Si 4.44 5.51 5.02", "Ti 0.91 0.02 5.47", "Ti 2.10 8.94 5.48", "Si 3.31 3.47 5.96", "Si 2.12 6.44 6.00", "Si 3.26 1.00 6.48", "Si 4.48 9.91 6.49", "Ti 4.48 7.41 6.97", "Ti 0.91 4.43 6.97", "Si 0.94 1.93 7.45", "Si 2.16 10.85 7.46", "Si 3.27 5.40 7.97", "Si 2.09 8.38 7.97", "Ti 3.29 2.91 8.45", "Ti 4.52 11.81 8.45", "Si 0.95 6.35 8.92", "Si 4.53 9.31 8.92", "Si 0.87 3.88 9.46", "Si 2.08 0.91 9.46", "Ti 2.16 10.28 9.95", "Ti 3.30 7.32 9.95", "Si 3.29 4.81 10.40", "Si 4.52 1.83 10.40", "Si 0.89 8.30 10.89", "Si 4.55 11.24 10.94", "Ti 0.87 5.79 11.39", "Ti 2.10 2.82 11.46", "Si 2.26 0.30 11.91", "Si 3.38 9.24 11.95", "Si 4.40 3.80 12.42", "Si 3.18 6.80 12.44", "Ti 4.67 1.28 12.87", "Ti 1.03 10.17 12.89", "Si 2.13 4.76 13.27", "Si 0.83 7.63 13.29", "Si 2.36 2.12 13.92", "Si 3.59 11.11 14.03", "Ti 3.08 8.62 14.45", "Ti 4.26 5.66 14.50", "Si 0.19 3.09 14.69", "Si 1.32 0.13 14.71", "Si 1.79 4.82 15.59", "Si 0.63 7.70 15.63", "Ti 3.76 1.22 15.94", "Ti 0.29 10.18 16.04", "Si 2.90 6.80 16.46", "Si 3.82 3.81 16.60", "Si 2.76 9.25 16.96", "Si 1.45 0.36 17.08", "Ti 1.50 2.89 17.40", "Ti 0.43 5.81 17.52", "Si 3.83 11.30 17.94", "Si 0.31 8.31 18.02", "Si 3.89 1.86 18.45", "Si 2.75 4.84 18.56", "Ti 1.52 10.33 18.95", "Ti 2.73 7.35 18.96", "Si 0.30 3.88 19.45", "Si 1.44 0.96 19.49", "Si 3.92 9.35 19.99", "Si 0.36 6.36 19.99", "Ti 3.89 11.85 20.44", "Ti 2.70 2.94 20.45", "Si 1.49 8.40 20.93", "Si 2.68 5.43 20.97", "Si 1.54 10.87 21.45", "Si 0.32 1.97 21.47", "Ti 0.32 4.46 21.94", "Ti 3.89 7.44 21.94", "Si 3.86 9.94 22.42", "Si 2.64 1.03 22.43", "Si 1.53 6.47 22.94", "Si 2.72 3.49 22.94", "Ti 1.51 8.96 23.42", "Ti 0.28 0.06 23.42", "Si 3.85 5.53 23.89", "Si 0.27 2.56 23.90", "Si 3.93 7.99 24.43", "Si 2.72 10.96 24.44", "Ti 2.64 1.59 24.92", "Ti 1.50 4.55 24.92", "Si 1.51 7.06 25.37", "Si 0.28 10.04 25.37", "Si 3.91 3.57 25.86", "Si 0.25 0.64 25.91", "Ti 3.93 6.08 26.36", "Ti 2.70 9.05 26.44", "Si 2.54 11.57 26.89", "Si 1.42 2.64 26.92", "Si 0.40 8.07 27.39", "Si 1.62 5.08 27.42", "Ti 0.13 10.59 27.85", "Ti 3.77 1.70 27.86", "Si 2.67 7.11 28.25", "Si 3.97 4.24 28.26", "Si 2.44 9.75 28.89", "Si 1.21 0.76 29.00", "Ti 1.72 3.25 29.42", "Ti 0.54 6.21 29.47", "Si 4.61 8.78 29.66", "Si 3.48 11.74 29.68"]}, "run_times": ["search for the boundary's low forms, on the learned potential NEP89 (in LAMMPS) and the learned potential PET-MAD, 2 runs: 706 to 1,166 s each on 16 vCPUs (AMD EPYC, Intel Xeon).", "r²SCAN relaxation of the bulk, in our DFT code (6 atoms): 95 s on 16 vCPUs (AMD EPYC).", "r²SCAN relaxation of one form of the boundary, with single points of it and of the perfect crystal, in our DFT code, 3 runs (96 to 120 atoms): 225 to 359 s each on 16 vCPUs (AMD EPYC).", "r²SCAN relaxation of one form of the boundary, with single points of it and of the perfect crystal, in our DFT code (192 atoms): 369 s on 32 vCPUs (AMD EPYC).", "r²SCAN single points of the bicrystal and the perfect crystal, in our DFT code, 2 runs (120 to 192 atoms): 589 to 1,532 s each on 32 vCPUs (AMD EPYC, Intel Xeon).", "search for the weakest cut, on the learned potential PET-MAD, 2 runs (120 to 240 atoms): 118 to 352 s each on 16 vCPUs (AMD EPYC).", "r²SCAN relaxation and single point of the cleaved cell, in our DFT code, 2 runs (120 atoms): 834 to 1,300 s each on 32 vCPUs (AMD EPYC, Intel Xeon).", "search for the weakest cut, by annealing on broken bonds and then on the learned potential PET-MAD, 2 runs (120 to 240 atoms): 221 to 436 s each on 16 vCPUs (AMD EPYC, Intel Xeon).", "r²SCAN relaxation and single point of the cleaved cell, in our DFT code, 3 runs (60 to 240 atoms): 30 to 92 s each on one H100.", "r²SCAN single point of the bicrystal, on the k-points of its wider cleaved cell, in our DFT code (120 atoms): 35 s on one H100.", "PBEsol relaxation of the bulk, in our DFT code (6 atoms): 78 s on 16 vCPUs (AMD EPYC).", "PBEsol single points of the bicrystal and the perfect crystal, in our DFT code (120 atoms): 532 s on 16 vCPUs (AMD EPYC).", "PBEsol single point of the cleaved cell, in our DFT code (120 atoms): 25 s on one H100.", "RPBE relaxation of the bulk, in our DFT code (6 atoms): 65 s on 16 vCPUs (AMD EPYC).", "RPBE single points of the bicrystal and the perfect crystal, in our DFT code (120 atoms): 641 s on 16 vCPUs (AMD EPYC).", "RPBE single point of the cleaved cell, in our DFT code (120 atoms): 35 s on one H100.", "r²SCAN single points of the bicrystal and the perfect crystal, in our DFT code (96 atoms): 1,330 s on 16 vCPUs (Intel Xeon).", "search for the perfect crystal's weakest flat cut, on the learned potential PET-MAD (60 atoms): 39 s on 8 vCPUs (Intel Xeon)."]}